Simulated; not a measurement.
{"property": "local vibrational modes of a defect", "host": "β-Ga₂O₃", "formula": "Ga2O3", "defect": "Ti on a site of Ga paired with an interstitial H", "symbol": "Ti_Ga–H_i", "charge": "+1", "space_group_of_the_host": "C2/m", "series": ["Local modes of an interstitial H paired with another defect, in β-Ga₂O₃", "Local modes of Ti_Ga–H_i in β-Ga₂O₃, by charge", "Local modes of Ti_Ga–H_i(+1) across hosts"], "method": "Every value is calculated by DFT, and not measured, in the plane-wave PAW program VASP 6.6.1, and is in the meta-GGA r²SCAN unless it's under another method's name. The cell has 80 sites, on the lattice of r²SCAN in our DFT code, with one mean-value k-point, a cutoff of 500 eV and the PAW files Ga_d_GW, H_GW, O_GW_new and Ti_sv_GW. Its charge has a uniform background, and its forces no correction for that. Each run began with a rough one in PBEsol, from neutral atoms, whose mismatch in charge can set off a BRMIX warning there. The form and spin that it starts from were the lowest at this charge in HSE06, in a search of many sites, shapes and spins in our DFT code, on an earlier build, in which this charge is stable for some Fermi levels. That leaves out states whose carrier spreads into the host's bands. Such a search misses a lower form in about 4% of cases. r²SCAN relaxed that start, and moved the light atom (H#1) by ±0.02 Å along three axes. The other force constants began as the perfect supercell's in r²SCAN, with guessed springs for new bonds. Those that a local mode needs were then calculated, by further moves along it, until at least 95% of it lay along calculated moves. That analysis is by our own code. To compare methods, the screened hybrid HSE06 and the GGAs PBEsol and RPBE were each set to relax the defect in that cell, and to move it there along the highest of those modes, up to three (only the highest of a degenerate set), allowing for a small change in their shape. All keep that one lattice. Each method's own would change its values. A stretch's anharmonic levels solve Schrödinger's equation on r²SCAN's curve along that mode alone. That leaves out its coupling to bends, rotation and the neighbours' own motion, which matters most for H between two atoms or in a strong hydrogen bond. There is no dispersion term, spin–orbit coupling, temperature or zero-point expansion of the lattice.", "lab_check": "For modes of H, r²SCAN passed a check against 43 measured lines, mostly stretches, in Si, Ge, III–V and II–VI compounds and oxides. Taking the anharmonic fundamental where one is given, it was 3.3% off on average and 12% at worst, and its changes between defects in one host were 15% off, with the right sign in all 61 that were over 3%. Ten of those stretches have only a harmonic value, which was 5% too high on average. With the same anharmonic shifts, HSE06 was about 4% off (mostly too high), PBEsol 6% (mostly too low) and RPBE 3%. Over both H and heavier atoms, 45 isotope shifts were 4.6% off. Most of the measured lines were read in abstracts, reviews and tables, and no mode in a gap of the host's bands was among them.", "known_error": "In 95 defects in oxides, nitrides and other crystals with wide gaps, a cell of about twice this size changed local modes by 0.5% on average and 2.6% at most, but for one that relaxed otherwise. A 2×2×2 k-mesh changed those of about 120 defects by 0.2% on average and 3% at most. Harder PAW files at 950 eV changed 115 defects' modes by 0.5% on average and 7% at most. Moving every atom changed three defects' by at most 0.2%. A mode near a band's edge can count as local in one cell and not in another, and one can be missed if it's weakly localised, above all in a gap, or if it lies mostly on a displaced neighbour. Under 1,000 cm⁻¹ HSE06's values, which come from its forces, are now and then rough. ", "definitions": "A local mode here lies outside the perfect crystal's phonon bands (over 1% above their top, or in a gap and 2.5% clear of them), and has at least 30% of its kinetic energy on the light atoms and their neighbours. The defect's other atoms may have modes of their own, which are given apart, and only where they were calculated and lie over 2% above the bands. The point group is that of the atoms within about 3 Å of the defect, to 0.05 Å. Modes that it makes degenerate are given as one, at their mean, since the cell's shape and its k-points can split them, and can lower the point group too. Wavenumbers are harmonic unless they're called anharmonic, and are for each element's commonest isotope. Whether a mode shows in infrared absorption or Raman scattering isn't calculated. A light atom's force constants and own wavenumbers are with every other atom held, along its three principal axes, and aren't lines of a spectrum. Its quartiles are those of the wavenumbers among which its kinetic energy along that axis is shared once all atoms move. Inside the host's bands these are rough, since they rest mostly on the perfect crystal's force constants, and are no sharp lines. A small v is a vacancy.", "structure_in_r²SCAN": {"shape": "One Ti lies on a 6-fold site of Ga, with 6 O at 1.94 to 2.20 Å. One H lies between the sites, with 1 O at 0.98 Å. Those two atoms are 2.87 Å apart.", "point_group": "C1", "atoms_Å": {"H#1": "0.000 0.000 0.000", "O#2": "-0.912 -0.286 0.233", "Ti#3": "-1.360 -1.976 1.567", "O#4": "1.350 1.050 -0.769"}, "largest_force_left_eV/Å": 0.007}, "electrons_in_r²SCAN": {"net_spin_μB": 1, "moments_in_the_atoms'_spheres_μB": {"Ti#3": 0.83}, "least_gap_within_one_spin_at_the_k_point_eV": 0.95, "energies_of_other_net_spins_above_it_unrelaxed_eV": {"3 μB": 4.0}}, "top_of_the_host's_phonon_bands_in_r²SCAN": "809 cm⁻¹, from the force constants of a perfect cell of 170 sites. Those lack the long-range field of the longest longitudinal optical waves, which may lie higher, or in a gap. Without that field a gap among the optical bands can also close, and a mode in it then isn't listed.", "local_modes": [{"r²SCAN_wavenumber_cm⁻¹": 3381, "degeneracy": 1, "lies": "318% above the host's phonon bands", "motion": "It mainly stretches O#2–H#1.", "shares_of_its_kinetic_energy": {"H#1": 0.94, "O#2": 0.06}, "moves_for_a_longest_of_1": {"H#1": "0.95 0.25 -0.19", "O#2": "-0.06 -0.02 0.01"}, "changes_of_bonds_with_those_moves": {"H#1–O#2": 1.06}, "isotopes_in_r²SCAN": [{"change": "D in place of H at H#1", "wavenumber_cm⁻¹": 2462, "shift_cm⁻¹": -919.8, "ratio_of_H's_to_D's": 1.374}, {"change": "¹⁸O in place of ¹⁶O at O#2", "wavenumber_cm⁻¹": 3370, "shift_cm⁻¹": -11.0}], "anharmonic_in_r²SCAN": {"fundamental_cm⁻¹": "not given, as the stretch pulls on the neighbours too hard for one coordinate to describe it, which makes its harmonic value rough too", "change_in_O#2–H#1_in_Å_and_energy_in_eV": ["-0.260 2.877", "-0.130 0.481", "0.000 0.000", "0.130 0.244", "0.260 0.710", "0.391 1.171", "0.521 1.540"]}, "by_method_cm⁻¹": {"r²SCAN": 3381, "HSE06": 3494, "PBEsol": 3035, "RPBE": 3141}, "methods'_range_as_%_of_their_mean": 14.1}, {"r²SCAN_wavenumber_cm⁻¹": 1124, "degeneracy": 1, "lies": "39% above the host's phonon bands", "motion": "H#1 moves across its bond to O#2: a bend, or wag.", "shares_of_its_kinetic_energy": {"H#1": 0.95, "O#2": 0.03}, "moves_for_a_longest_of_1": {"H#1": "-0.16 -0.21 -0.96"}, "isotopes_in_r²SCAN": [{"change": "D in place of H at H#1", "no_value": "It then mixes with other modes, or no longer counts as local."}, {"change": "¹⁸O in place of ¹⁶O at O#2", "wavenumber_cm⁻¹": 1122, "shift_cm⁻¹": -1.9}], "by_method_cm⁻¹": {"r²SCAN": 1124, "HSE06": 1136, "PBEsol": 1157, "RPBE": 1167}, "methods'_range_as_%_of_their_mean": 3.8}], "light_atoms_in_r²SCAN": [{"atom": "H#1", "neighbours_Å": {"O#2": 0.984}, "nearest_N_O_or_F_that_it_faces": "O#4, at 1.88 Å from it and 2.81 Å from O#2, with an angle of 158° at the H", "principal_axes": [{"axis": "-0.95 -0.25 0.18", "force_constant_eV/Å²": 39.9, "own_wavenumber_cm⁻¹": 3282, "quartiles_cm⁻¹": [3380, 3380, 3380]}, {"axis": "0.13 0.22 0.97", "force_constant_eV/Å²": 4.51, "own_wavenumber_cm⁻¹": 1103, "quartiles_cm⁻¹": [1120, 1120, 1120]}, {"axis": "-0.28 0.94 -0.18", "force_constant_eV/Å²": 1.65, "own_wavenumber_cm⁻¹": 668, "quartiles_cm⁻¹": [560, 730, 760]}], "harmonic_zero_point_energy_saved_by_D_meV": 89}], "bonds_by_method_Å": {"H#1–O#2": {"r²SCAN": 0.984, "HSE06": 0.978, "PBEsol": 1.01, "RPBE": 0.998}, "H#1···O#4": {"r²SCAN": 1.876, "HSE06": 1.903, "PBEsol": 1.768, "RPBE": 1.754}}, "host_crystal": {"primitive_cell_Å": ["0.0000 3.0398 0.0000", "-1.3888 0.0000 5.6410", "6.1283 -1.5199 0.0022"], "supercell_matrices": {"80 sites": [[-1, 1, -1], [2, 0, -1], [-3, -1, -1]]}}, "run_times": ["r²SCAN relaxation, force constants and local modes, in VASP, in the small cell, begun again by direct minimisation as density mixing had failed (81 atoms): 17,315 s on 16 vCPUs (AMD EPYC).", "HSE06 relaxation and displacements, in VASP, in the small cell (81 atoms): 15,390 s on 32 vCPUs (AMD EPYC).", "PBEsol relaxation and displacements, in VASP, in the small cell (81 atoms): 1,432 s on 16 vCPUs (AMD EPYC).", "RPBE relaxation and displacements, in VASP, in the small cell (81 atoms): 1,732 s on 16 vCPUs (AMD EPYC).", "r²SCAN single point at another spin, in VASP, in the small cell (81 atoms): 325 s on 16 vCPUs (AMD EPYC)."]}